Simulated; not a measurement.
{"series": "Core-level shifts of the host's atoms around a guest on a site of O next to Si on a site of Y in bixbyite Y₂O₃", "what_changes": "the guest and the charge, and with them at times the shape or the kind of site", "about": "These values are gathered from the members' own records, and the series may have further members that aren't given here. A pair of members is compared in the methods that have both. The methods disagree on it if two put it in opposite orders, each by more than any stated margin, and it's otherwise too close to tell if one is within that margin. Signs are counted likewise. A percentage is null where the mean size is within the margin. Agreement between methods doesn't show that they're right.", "quantities": [{"quantity": "the O 1s shift of any O that is bonded to H, or else of the defect's own O, or else of the one whose bonds it changes most, or if our count of bonds finds none, of the one within 5.5 Å that has the largest initial-state shift, against its own site in the perfect crystal (or, if it's on none, the mean of the sites), in eV", "methods_and_checks": ["Each is a ΔSCF shift in VASP, with a whole core hole, on r²SCAN's structure in a cell of 160 sites, and is positive for a higher binding energy. A small v is a vacancy. This method missed its lab check: r²SCAN's shifts of hosts' atoms were a mean 56% off those measured for the same bonds at surfaces, at interfaces and in films, mostly too large at charged defects and too small at neutral ones, and its shifts of guests were 89% off. That of Si–H in silicon had the wrong sign, and no metal's line was checked."], "members": [{"member": "F_O–Si_Y(+2)", "note": "The O is on or near a site of its own, 1.7 Å from the nearest part of the defect, and has 1 Si at 1.69 Å and 3 Y at 2.42 to 2.54 Å. The site of Y that holds Si is of kind 2 of 2, which has 6 O at 2.25 to 2.33 Å in the perfect crystal.", "r²SCAN": 1.74, "HSE06": 1.77, "PBEsol": 1.61}, {"member": "F_O–Si_Y(0)", "note": "The O is on or near a site of its own, 1.7 Å from the nearest part of the defect, and has 1 Si at 1.71 Å and 3 Y at 2.42 to 2.52 Å. The empty site of Y is of kind 2 of 2, which has 6 O at 2.25 to 2.33 Å in the perfect crystal. Another O's initial-state shift in r²SCAN is the other way, -0.55 eV against this one's +0.79.", "r²SCAN": 0.88, "HSE06": 0.86, "PBEsol": 0.82}, {"member": "N_O–Si_Y(0)", "note": "The O is on or near a site of its own, 1.7 Å from the nearest part of the defect, and has 1 Si at 1.73 Å and 3 Y at 2.43 to 2.47 Å. The site of Y that holds Si is of kind 2 of 2, which has 6 O at 2.25 to 2.33 Å in the perfect crystal. Another O's initial-state shift in r²SCAN is the other way, -0.60 eV against this one's +0.60.", "r²SCAN": 0.88, "HSE06": 0.89, "PBEsol": 0.8}], "agreement": {"margin": 0.1, "all methods": {"on_each_member's_sign": {"agree": 3, "disagree": 0}, "on_each_pair's_order": {"agree": 2, "disagree": 0, "too_close_to_tell": 1}}, "HSE06 against r²SCAN": {"on_each_member's_sign": {"agree": 3, "disagree": 0}, "on_each_pair's_order": {"agree": 2, "disagree": 0, "too_close_to_tell": 1}, "mean_difference": 0.00667, "mean_absolute_difference_as_percent_of_the_mean_size": 1.7, "mean_absolute_difference_in_changes_between_members_as_percent_of_their_mean_size": 5.8}, "PBEsol against r²SCAN": {"on_each_member's_sign": {"agree": 3, "disagree": 0}, "on_each_pair's_order": {"agree": 2, "disagree": 0, "too_close_to_tell": 1}, "mean_difference": -0.09, "mean_absolute_difference_as_percent_of_the_mean_size": 7.7, "mean_absolute_difference_in_changes_between_members_as_percent_of_their_mean_size": 8.1}}}, {"quantity": "the Y 3d shift of the defect's own Y, or else of the one whose bonds it changes most, or if our count of bonds finds none, of the one within 5.5 Å that has the largest initial-state shift, against its own site in the perfect crystal (or, if it's on none, the mean of the sites), in eV", "methods_and_checks": ["Each is a ΔSCF shift in VASP, with a whole core hole, on r²SCAN's structure in a cell of 160 sites, and is positive for a higher binding energy. A small v is a vacancy. This method missed its lab check: r²SCAN's shifts of hosts' atoms were a mean 56% off those measured for the same bonds at surfaces, at interfaces and in films, mostly too large at charged defects and too small at neutral ones, and its shifts of guests were 89% off. That of Si–H in silicon had the wrong sign, and no metal's line was checked."], "members": [{"member": "F_O–Si_Y(-2)", "note": "The Y is on or near a site of its own, 2.2 Å from the nearest part of the defect, and has 1 F at 2.19 Å and 5 O at 2.19 to 2.41 Å. The empty site of Y is of kind 2 of 2, which has 6 O at 2.25 to 2.33 Å in the perfect crystal. With the hole the lowest empty level lies only 0.20 eV in r²SCAN and 0.12 eV in PBEsol above the highest filled one, at this k-point, and the far atoms feel only part of the charge that they do of a hole in the perfect crystal (72% in PBEsol). So some charge may have fallen towards that hole, or another final state may lie close by, and this shift is less sure.", "r²SCAN": -0.65, "HSE06": -0.62, "PBEsol": -0.65}, {"member": "N_O–Si_Y(+2)", "note": "The Y is on or near a site of its own, 2.4 Å from the nearest part of the defect, and has 5 O at 2.17 to 2.27 Å and 1 N at 2.41 Å. The site of Y that holds Si is of kind 2 of 2, which has 6 O at 2.25 to 2.33 Å in the perfect crystal.", "r²SCAN": 0.44, "HSE06": 0.48, "PBEsol": 0.41}, {"member": "N_O–Si_Y(-2)", "note": "The Y is on or near a site of its own, 2.4 Å from the nearest part of the defect, and has 5 O at 2.24 to 2.38 Å, 1 N at 2.40 Å and 1 Si at 2.89 Å. The empty site of Y is of kind 2 of 2, which has 6 O at 2.25 to 2.33 Å in the perfect crystal.", "r²SCAN": -1.09, "HSE06": -1.13, "PBEsol": -1.05}], "agreement": {"margin": 0.1, "all methods": {"on_each_member's_sign": {"agree": 3, "disagree": 0}, "on_each_pair's_order": {"agree": 3, "disagree": 0}}, "HSE06 against r²SCAN": {"on_each_member's_sign": {"agree": 3, "disagree": 0}, "on_each_pair's_order": {"agree": 3, "disagree": 0}, "mean_difference": 0.01, "mean_absolute_difference_as_percent_of_the_mean_size": 5.0, "mean_absolute_difference_in_changes_between_members_as_percent_of_their_mean_size": 5.2}, "PBEsol against r²SCAN": {"on_each_member's_sign": {"agree": 3, "disagree": 0}, "on_each_pair's_order": {"agree": 3, "disagree": 0}, "mean_difference": 0.00333, "mean_absolute_difference_as_percent_of_the_mean_size": 3.2, "mean_absolute_difference_in_changes_between_members_as_percent_of_their_mean_size": 4.6}}}]}